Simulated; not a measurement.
{"formula": "Ga2AlSb3", "space_group": "I-4m2", "property": "Bader charges", "method": {"name": "r²SCAN+rVV10, with Bader's analysis of the density", "program": "our DFT code", "known_error": "In our tests on over 100 crystals, our DFT code's and VASP's mean charges of an element differed by 0.01 e in the median, and by about 0.3 e at most, in perchlorates, where our DFT code's match a calculation with all the electrons."}, "notes": ["Sites are numbered by element in the order of the structure's list, and are given only where an element's atoms differ by 0.05 e or more.", "A Bader charge is not an oxidation state: in a salt it's usually smaller, and in an alloy it also counts how the atoms share the space.", "Our own script averages the atoms' charges, and gives any maximum of the density on a bond between two like atoms of a non-metal or metalloid to those atoms.", "The values leave out spin–orbit coupling.", "The remaining notes are on the crystal's structure and ground state.", "Without spin–orbit coupling, a narrow gap in r²SCAN+rVV10 of a compound of Sb, Te, Hg or Tl can be too wide as well as too narrow.", "With spin–orbit coupling a gap in r²SCAN+rVV10 is usually too narrow, so it needn't be nearer the real one than the gap without."], "structure": {"cell": {"a": 4.329, "c": 18.37}, "sites": [["Ga", "4e", 0, 0, 0.3328], ["Al", "2a", 0, 0, 0], ["Sb", "2c", 0, 0.5, 0.25], ["Sb", "4f", 0, 0.5, 0.584]], "relaxed_in": "r²SCAN+rVV10", "starting_structure": "a guess, made by putting other elements into another crystal's structure, and relaxing or resizing it with learned potentials"}, "values": {"mean_charges_e": {"Ga": 0.38, "Al": 1.81, "Sb": -0.86}, "charges_of_unlike_sites_e": {"Sb1": -0.37, "Sb2": -1.1}, "mean_basin_volumes_Å3": {"Ga": 20.6, "Al": 10.1, "Sb": 40.3}}, "ground_state": {"method": "r²SCAN+rVV10", "program": "our DFT code", "energy_above_hull_meV_per_atom": 3, "magnetic_order": "none"}, "run_times": {"this_property": ["Our DFT code, r²SCAN+rVV10 single point with Bader charges (6 atoms, 243 k-points): 15 s on 4 vCPUs (AMD EPYC)."]}}